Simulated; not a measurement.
{"property": "binding of a point defect to a dislocation", "host": "Ta", "host_structure": "bcc", "dislocation": "1/2⟨111⟩ edge dislocation", "burgers_vector": "1/2⟨111⟩, 2.84 Å long", "line": "⟨112⟩", "glide_plane": "{110}", "defect": "Al in place of Ta", "series": ["Substitutes for Ta, and its vacancy, at the 1/2⟨111⟩ edge dislocation in Ta, by defect", "Al in place of Ta at the dislocations of Ta, by dislocation", "Substitutional Al at the 1/2⟨111⟩ edge dislocation in bcc elements, by host"], "definition": "The defect's energy in the perfect crystal less that at its best place found at the core, each over the same cell without it, so that a positive value means attraction. The defect is defined by the atoms added and removed, and may take any shape.", "cell": "A periodic cell of 414 atoms, 8.0 Å long along the line, has two straight dislocations of opposite sign. Each lies 20 Å from the nearest other, and the cell was strained to cancel its mean normal stresses across the line, which leaves shear stresses of up to 0.3 GPa. One dislocation takes the defect.", "method": "Plane-wave PAW DFT in our DFT code, at 0 K, with no vibrations or spin–orbit coupling. Every run has a cutoff of 330 eV (the middle of its fade, and below the program's default for many elements), with our DFT code's larger frozen core for Ta, and Gaussian smearing of 0.25 eV. PBEsol relaxed the structures, at its own lattice. The values in r²SCAN and RPBE are single points on those, scaled to each one's own volume. Each supercell's energy follows our DFT code's search for lower electronic states, magnetic ones included. The reference is a perfect supercell of 216 atoms with the same length along the line. Forces are under 0.02 eV/Å, with the atoms over 11 Å across the line from the defect held, on a 1×1×2 k-mesh that is shifted by a quarter step. Half-shifted meshes of 2×2×8 and 3×3×8 in the two cells, run from the same moments with no new search, change PBEsol's binding by -0.05 eV, which is added to each method's value. They also decide between places within 0.08 eV.", "search": "At the core the learned potential PET-MAD made 47 relaxations, from unlike sites and from random leaps. DFT relaxed 6 structures: the lowest of those and some sites picked for their strain or bonding. The perfect crystal was searched likewise, with 1 in DFT.", "known_errors": "This kind of calculation narrowly missed its check against measurements. r²SCAN gave 9 of 13 bindings within a factor of 1.5 (median error 18%), while H in Al, N in Fe, O in Ta and Ag in Al were 36 to 70% too weak. Differences between like cases had 13 of 16 signs right, but a median error of 53%, where 50% was allowed. That covers only the hosts Al, Fe, Ni, Cu, Ag, Ta and W. In a test with embedded-atom potentials, this cell bound a vacancy 8% more strongly in W and 2% more strongly in Fe than a cell over twice as wide. In 5 DFT repeats, a line at least half as long again changed the binding by 0.015 eV (3%) on average. In 11 random cases, a search twice as wide and from another seed changed none by over 0.03 eV (3%). On nine bindings in Al, Cu, Mo and W, eight of them in smaller cells, r²SCAN in VASP differed by 0.012 eV (2%) on average, and by at most 0.035 eV (9%). On 27 in Al, Nb and Ta it differed by 0.029 eV (4%) on average, and most for Fe, whose moments differed too: by 0.12 eV (14%) in Ta, and by 0.23 eV in Nb, where our DFT code found no binding. In 58 tests of r²SCAN, PBEsol and RPBE on small cells, these settings gave forces within 0.5% of those at 600 eV with the default cores.", "binding_energy_eV": {"PBEsol": 0.48, "r²SCAN": 0.47, "RPBE": 0.46}, "agreement": "All find attraction. They span 0.02 eV, or 4% of their mean size.", "by_place": {"about": "PBEsol's binding at each unlike place that it relaxed, on the relaxations' mesh, plus the finer meshes' change of the best place's binding. So the other rows can be 0.1 eV off.", "columns": ["x from the core's middle (Å)", "y", "the clean site's volume (% over the crystal's)", "nearest atoms", "binding (eV)"], "rows": [[0.0, -0.8, -2.7, "12 Ta at 2.59–3.15 Å", 0.48], [-0.9, -0.8, -3.2, "12 Ta at 2.59–3.21 Å", 0.47], [-1.8, -0.7, -3.3, "11 Ta at 2.60–3.11 Å", 0.44], [0.0, -3.2, -3.8, "12 Ta at 2.72–3.15 Å", 0.04], [0.5, 1.8, 11.5, "13 Ta at 2.80–3.43 Å", -0.01], [-14.5, 0.0, -0.3, "14 Ta at 2.85–3.28 Å", -0.02, "between the dislocations"]]}, "structures_in_PBEsol": {"about": "Of the main states. Atoms are given in Å from the guest, with z along the line, and at the core y normal to {110}. The crystal's nearest neighbours are 2.84 Å apart. A Löwdin charge depends on its basis, and suits only a comparison of the two places.", "clean_core": {"atoms_unlike_the_crystal's_by_common_neighbour_analysis_in_8.04_ang_of_line": {"other": 13}}, "at_the_core": {"ang_from_the_core's_middle": 0.8, "side": "the extra half-plane's (compressed)", "clean_site's_Voronoi_volume_percent_over_the_crystal's": -2.7, "nearest_atoms": "12 Ta at 2.59–3.15 Å", "ang_off_its_site": 0.16, "host_atoms_that_moved_over_0.3_bonds": 0, "Lowdin_charge_e": -0.55, "moment_added_to_the_cell_muB": 0.0, "atoms": ["Al 0.00 0.00 0.00", "Ta -2.58 0.27 -0.16", "Ta 2.58 0.26 0.17", "Ta 0.90 -2.27 -1.33", "Ta -0.91 -2.27 1.33", "Ta 0.50 2.51 1.35", "Ta -0.52 2.51 -1.34", "Ta 0.87 0.13 2.77", "Ta -0.86 0.13 -2.77", "Ta 1.69 0.19 -2.47", "Ta -1.69 0.19 2.48", "Ta 1.80 -2.20 1.36", "Ta -1.80 -2.20 -1.35", "Ta 2.74 2.65 -1.30", "Ta -2.74 2.66 1.31"]}, "in_the_perfect_crystal": {"nearest_atoms": "14 Ta at 2.86–3.27 Å", "ang_off_its_site": 0.0, "host_atoms_that_moved_over_0.3_bonds": 0, "Lowdin_charge_e": -0.57, "moment_added_to_the_cell_muB": 0.0, "atoms": ["Al 0.00 0.00 0.00", "Ta -0.95 2.34 1.35", "Ta 0.95 -2.34 -1.35", "Ta -2.86 0.01 0.00", "Ta 2.86 0.00 0.00", "Ta -0.95 -2.34 1.35", "Ta 0.95 2.34 -1.35", "Ta -0.95 0.00 -2.71", "Ta 0.95 0.00 2.71", "Ta -1.88 0.00 2.65", "Ta 1.89 0.00 -2.65", "Ta -1.88 -2.30 -1.34", "Ta 1.88 2.30 1.33", "Ta 1.89 -2.31 1.34", "Ta -1.89 2.31 -1.34"]}}, "run_times": ["PBEsol relaxation of the host alone in the dipole's cell, with a search for lower electronic states, in our DFT code (414 atoms): 88 s on one H200.", "a search of a defect's sites and shapes, with the learned potential PET-MAD, 2 runs (216 to 414 atoms): 72 to 166 s each on 16 vCPUs (AMD EPYC).", "PBEsol relaxation of the defect in the dipole's cell, with a search for lower electronic states, in our DFT code, 6 runs (414 atoms): 82 to 86 s each on one H100.", "PBEsol single point of the host alone in the dipole's cell, on a finer mesh, in our DFT code (414 atoms): 34 s on one H100.", "PBEsol single point of the defect in the dipole's cell, on a finer mesh, in our DFT code, 3 runs (414 atoms): 30 to 33 s each on one H100.", "r²SCAN single point of the defect in the dipole's cell, with a search for lower electronic states, in our DFT code (414 atoms): 120 s on one H100.", "r²SCAN single point of the host alone in the dipole's cell, with a search for lower electronic states, in our DFT code (414 atoms): 118 s on one H100.", "RPBE single point of the defect in the dipole's cell, with a search for lower electronic states, in our DFT code (414 atoms): 66 s on one H100.", "RPBE single point of the host alone in the dipole's cell, with a search for lower electronic states, in our DFT code (414 atoms): 64 s on one H200.", "PBEsol relaxation of the host alone in the perfect supercell, with a search for lower electronic states, in our DFT code (216 atoms): 687 s on 16 vCPUs (AMD EPYC).", "PBEsol relaxation of the defect in the perfect supercell, with a search for lower electronic states, in our DFT code (216 atoms): 28 s on one H100.", "PBEsol single point of the host alone in the perfect supercell, on a finer mesh, in our DFT code (216 atoms): 20 s on one H200.", "PBEsol single point of the defect in the perfect supercell, on a finer mesh, in our DFT code (216 atoms): 20 s on one H100.", "r²SCAN single point of the defect in the perfect supercell, with a search for lower electronic states, in our DFT code (216 atoms): 40 s on one H100.", "r²SCAN single point of the host alone in the perfect supercell, with a search for lower electronic states, in our DFT code (216 atoms): 1,145 s on 16 vCPUs (AMD EPYC).", "RPBE single point of the defect in the perfect supercell, with a search for lower electronic states, in our DFT code (216 atoms): 25 s on one H100.", "RPBE single point of the host alone in the perfect supercell, with a search for lower electronic states, in our DFT code (216 atoms): 814 s on 16 vCPUs (AMD EPYC)."]}